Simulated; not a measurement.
{"formula": "Hf3Rh4Ag", "space_group": "R-3m", "property": "Bader charges", "method": {"name": "r²SCAN, with Bader's analysis of the density", "program": "our DFT code", "known_error": "In our tests on over 100 crystals, our DFT code's and VASP's mean charges of an element differed by 0.01 e in the median, and by about 0.3 e at most, in perchlorates, where our DFT code's match a calculation with all the electrons."}, "notes": ["Sites are numbered by element in the order of the structure's list, and are given only where an element's atoms differ by 0.05 e or more.", "A Bader charge is not an oxidation state: in a salt it's usually smaller, and in an alloy it also counts how the atoms share the space.", "Our own script averages the atoms' charges, and gives any maximum of the density on a bond between two like atoms of a non-metal or metalloid to those atoms.", "Electrons between the atoms, as in an electride, count as an atom's unless the density has a maximum there.", "The values leave out spin–orbit coupling."], "values": {"mean_charges_e": {"Hf": 1.71, "Rh": -1.22, "Ag": -0.28}, "charges_of_unlike_sites_e": {"Rh1": -1.17, "Rh2": -1.26}, "mean_basin_volumes_Å3": {"Hf": 12.7, "Rh": 19.5, "Ag": 16.8}}, "structure": {"cell": {"a": 4.551, "c": 22.216}, "sites": [["Hf", "3a", 0, 0, 0], ["Hf", "6c", 0, 0, 0.2425], ["Rh", "6c", 0, 0, 0.1182], ["Rh", "6c", 0, 0, 0.3702], ["Ag", "3b", 0, 0, 0.5]], "relaxed_in": "r²SCAN", "starting_structure": "a guess, made by putting other elements into another crystal's structure, and relaxing or resizing it with learned potentials"}, "ground_state": {"method": "r²SCAN", "program": "our DFT code", "energy_above_hull_meV_per_atom": 22, "magnetic_order": "none"}, "run_times": {"this_property": ["Our DFT code, r²SCAN single point with Bader charges (8 atoms, 864 k-points): 32 s on 4 vCPUs (AMD EPYC)."]}}